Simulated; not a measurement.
{"series": "Thermal ALD from MoH2Cp2 and Si3H8", "what_changes": "the film or its face", "about": "These values are gathered from the members' own records, and the series may have further members that aren't given here. A pair of members is compared in the methods that have both. The methods disagree on it if two put it in opposite orders, each by more than any stated margin, and it's otherwise too close to tell if one is within that margin. Signs are counted likewise. A percentage is null where the mean size is within the margin. Agreement between methods doesn't show that they're right.", "quantities": [{"quantity": "the lowest temperature at which the precursor by itself goes on depositing its metal, or a carbide, nitride, oxide or phosphide of it, in K", "methods_and_checks": ["Our own mean-field simulations of thermal ALD on one face of the film, every 25 °C from 50 to 650 °C, with rate constants from plane-wave DFT: rev-vdW-DF2's structures and vibrations, and each functional's single points. Doses are 10 Pa of the precursor for 2 s and 100 Pa of each co-reactant for 10 s. optB88-vdW is close kin to rev-vdW-DF2, and RPBE has no dispersion, which can give a molecule a false barrier to landing. The model has only the film's own surface and buries free carbon only where a quantity says so, so it can miss the decomposition that ends a real window. It assumes that by-products never return, so that an uphill cycle can run, that a dose of Si or B limits itself, and that just one layer of a compound film can react in a cycle, and mixes freely. It also assumes that H and a co-reactant's own species don't crowd the precursor's, though in DFT's layers they do. Many windows rest on that, so a note gives rev-vdW-DF2's value with shared crowding where it differs. Each cycle has its own list of steps, whose choice can change a carbon-bearing precursor's growth hundreds of times, and decide whether there is any. A full layer can jam, since a step's products need their whole size in it, which can give a false lack of growth. Growth can be very sensitive to those sizes: making one residue 7% smaller cut one cycle's a hundredfold, and giving fragments that differ only in H their own sizes, in place of one, moved some onsets by over 200 K, in several functionals alike. Growth counts as the film's where it's near its composition, the precursor doesn't go on depositing with its residues, and no one foreign solid stays favoured, with over one atom a nm² of its foreign elements on the face, through all the doses (in unlimited growth, the precursor's) of the last cycle, or of most of the last ones where they swing. One usually is after some dose, so a real film may be impure. Growth doesn't count as self-limited where a longer dose of the precursor, or of a co-reactant with Al or Zn, was found to raise the deposit steeply, to several layers. All four functionals put every checked deposition from a halide, a carbonyl or RuO4 too far uphill, by about half of its enthalpy's mean size, so a lack of growth, or etching, may be false even where they agree. This model missed our pass mark against published processes (70% of each outcome right, and temperatures within 50 K, better than guessing their median and 75% in order). So did an earlier version, whose cases guided its changes. It ran at its own doses, on flat faces, and is fitted to no case, but wasn't built blind to any. Growth counted, self-limited or not, at any temperature that the paper tried, unless one foreign solid stayed favoured. The figures are rev-vdW-DF2's. Its new cases are too few for a pass. Of 6 processes that grew the metal, it grew it in 3, but all of those are just old cases with one more dose. In 6 that grew an oxide or a nitride, it grew no metal, but nothing else either. For 7 precursors, its temperatures of decomposition were a mean 219 K from the published ones (42% of the absolute temperature; +162 K with its sign), or 120 K (23%; +40 K) if their carbon can become graphite, against 85 K for guessing their median. Many of the published ones are only upper bounds, and one is disputed. On the old cases, which are no test of the changes, it grew the metal in 19 of the 24 that did (RPBE in 4, and rev-vdW-DF2 in 2 if every adsorbate crowds every other), and wrongly in 3 of the 11 that didn't. It was off by 78 K (16%; +58 K) in 18 lowest reported temperatures of growth, against 47 K for guessing, and by 267 K (50%; +255 K) in 8 of decomposition, or 126 K (24%; +37 K) with graphite, against 86 K. Temperatures outside 50 to 650 °C count as those ends, and without graphite 9 of the 15 precursors didn't decompose below 650 °C. Most of the processes that grew the metal burn the ligands of Ru, Rh or Ir, and none confirms the model's growth from a chloride, or of a silicide or an aluminide. The model also missed our pass mark on published processes for Co, Cu, Ni, Pt, W and four nitrides, with no silicide or aluminide among them. They were listed beforehand, but the model was then changed after runs on closely related cycles, and a few weren't calculated. In rev-vdW-DF2 it grew the metal in 13 of 15 that did (7 if every adsorbate crowds every other, and 4 in RPBE), though two of those were only a Cu precursor's own decomposition. The count stayed at 13 until more of nitrogen's steps were added, which made it 14, but that came after these results had been seen, so the gain is no test. It grew the metal in just 2 of 12 more that had been set aside as poorer tests. It grew a conducting nitride in 2 of 10 that did, and only from 450 °C. Of 28 that gave an oxide, another nitride or nothing, it wrongly grew the conductor in 11 (4 with that crowding), and nothing in 14. With O₂ or O₃ as the only co-reactant, all 12 processes of Co, Cu, Ni and W really gave oxides, but it gave the metal in 7. It was off by a mean 122 K (23% of the absolute temperature; +89 K with its sign) in 11 lowest reported temperatures of growth, most of all on the nitrides, against 79 K for guessing their median. In 11 temperatures of decomposition, many only bounds and none on Cu or Ni, it was off by 264 K (51%; +264 K), or 135 K (26%; +84 K) with graphite, against 66 K. Those figures count as 650 °C the 2 that didn't grow below that, and the 7 that didn't decompose (1 with graphite)."], "members": [{"member": "Mo₃Si(110)", "note": "No temperature can be given in rev-vdW-DF2, r²SCAN+rVV10 and RPBE. With shared crowding, 773 K. Any metal from the precursor by itself grows at this compound face's rates, though it would soon cover the face, so such growth may be false. The precursor's carbon has no sink in the model's main runs, so any that stays shuts the face, and limits the growth by assumption. A lack of deposition by the precursor alone, or a window's upper end, is therefore no sign that it's stable. In the other limit, if its carbon can also become graphite with no barrier, which may be too easy, the precursor alone first goes on depositing at 500 °C in rev-vdW-DF2. Only bare C atoms and chains become graphite, so any other fragments can jam the face, and delay that by over 100 K.", "optB88-vdW": 873.0}, {"member": "Mo₅Si₃(110)", "note": "No temperature can be given in rev-vdW-DF2, r²SCAN+rVV10, optB88-vdW and RPBE. The precursor's carbon has no sink in the model's main runs, so any that stays shuts the face, and limits the growth by assumption. A lack of deposition by the precursor alone, or a window's upper end, is therefore no sign that it's stable. In the other limit, if its carbon can also become graphite with no barrier, which may be too easy, the precursor alone first goes on depositing at 625 °C in rev-vdW-DF2. Only bare C atoms and chains become graphite, so any other fragments can jam the face, and delay that by over 100 K."}, {"member": "hexagonal MoSi₂(10-11)", "note": "No temperature can be given in r²SCAN+rVV10 and RPBE. With shared crowding, 748 K. Any metal from the precursor by itself grows at this compound face's rates, though it would soon cover the face, so such growth may be false. The precursor's carbon has no sink in the model's main runs, so any that stays shuts the face, and limits the growth by assumption. A lack of deposition by the precursor alone, or a window's upper end, is therefore no sign that it's stable. In the other limit, if its carbon can also become graphite with no barrier, which may be too easy, the precursor alone first goes on depositing at 450 °C in rev-vdW-DF2. Only bare C atoms and chains become graphite, so any other fragments can jam the face, and delay that by over 100 K. Near or below the simulated amounts of Mo(Cp)*, DFT's layers rebuild the face or react, so their saturation is unsure, and a real face may go on reacting."}, {"member": "tetragonal MoSi₂(110)", "note": "No temperature can be given in rev-vdW-DF2, r²SCAN+rVV10, optB88-vdW and RPBE. As the precursor lands, a ligand already lets go of much of its hold on the metal, so its binding includes that, and its first barriers aren't those of the whole molecule. Whether a search finds such a form is partly chance, and can make similar precursors' binding differ by over 2 eV. The precursor's carbon has no sink in the model's main runs, so any that stays shuts the face, and limits the growth by assumption. A lack of deposition by the precursor alone, or a window's upper end, is therefore no sign that it's stable. In the other limit, if its carbon can also become graphite with no barrier, which may be too easy, the precursor alone first goes on depositing at 575 °C in rev-vdW-DF2. Only bare C atoms and chains become graphite, so any other fragments can jam the face, and delay that by over 100 K."}, {"member": "tetragonal MoSi₂(112)", "note": "No temperature can be given in rev-vdW-DF2, r²SCAN+rVV10 and RPBE. Any metal from the precursor by itself grows at this compound face's rates, though it would soon cover the face, so such growth may be false. The precursor's carbon has no sink in the model's main runs, so any that stays shuts the face, and limits the growth by assumption. A lack of deposition by the precursor alone, or a window's upper end, is therefore no sign that it's stable. In the other limit, if its carbon can also become graphite with no barrier, which may be too easy, the precursor alone still stops up to 650 °C in rev-vdW-DF2. Other residues, or fragments that don't reach bare C, can still shut the face, so that is no sign of stability either.", "optB88-vdW": 898.0}]}, {"quantity": "the lowest temperature at which one dose of the precursor by itself leaves a C atom a nm² in broken ligands, in K", "methods_and_checks": ["Our own mean-field simulations of thermal ALD on one face of the film, every 25 °C from 50 to 650 °C, with rate constants from plane-wave DFT: rev-vdW-DF2's structures and vibrations, and each functional's single points. Doses are 10 Pa of the precursor for 2 s and 100 Pa of each co-reactant for 10 s. optB88-vdW is close kin to rev-vdW-DF2, and RPBE has no dispersion, which can give a molecule a false barrier to landing. The model has only the film's own surface and buries free carbon only where a quantity says so, so it can miss the decomposition that ends a real window. It assumes that by-products never return, so that an uphill cycle can run, that a dose of Si or B limits itself, and that just one layer of a compound film can react in a cycle, and mixes freely. It also assumes that H and a co-reactant's own species don't crowd the precursor's, though in DFT's layers they do. Many windows rest on that, so a note gives rev-vdW-DF2's value with shared crowding where it differs. Each cycle has its own list of steps, whose choice can change a carbon-bearing precursor's growth hundreds of times, and decide whether there is any. A full layer can jam, since a step's products need their whole size in it, which can give a false lack of growth. Growth can be very sensitive to those sizes: making one residue 7% smaller cut one cycle's a hundredfold, and giving fragments that differ only in H their own sizes, in place of one, moved some onsets by over 200 K, in several functionals alike. Growth counts as the film's where it's near its composition, the precursor doesn't go on depositing with its residues, and no one foreign solid stays favoured, with over one atom a nm² of its foreign elements on the face, through all the doses (in unlimited growth, the precursor's) of the last cycle, or of most of the last ones where they swing. One usually is after some dose, so a real film may be impure. Growth doesn't count as self-limited where a longer dose of the precursor, or of a co-reactant with Al or Zn, was found to raise the deposit steeply, to several layers. All four functionals put every checked deposition from a halide, a carbonyl or RuO4 too far uphill, by about half of its enthalpy's mean size, so a lack of growth, or etching, may be false even where they agree. This model missed our pass mark against published processes (70% of each outcome right, and temperatures within 50 K, better than guessing their median and 75% in order). So did an earlier version, whose cases guided its changes. It ran at its own doses, on flat faces, and is fitted to no case, but wasn't built blind to any. Growth counted, self-limited or not, at any temperature that the paper tried, unless one foreign solid stayed favoured. The figures are rev-vdW-DF2's. Its new cases are too few for a pass. Of 6 processes that grew the metal, it grew it in 3, but all of those are just old cases with one more dose. In 6 that grew an oxide or a nitride, it grew no metal, but nothing else either. For 7 precursors, its temperatures of decomposition were a mean 219 K from the published ones (42% of the absolute temperature; +162 K with its sign), or 120 K (23%; +40 K) if their carbon can become graphite, against 85 K for guessing their median. Many of the published ones are only upper bounds, and one is disputed. On the old cases, which are no test of the changes, it grew the metal in 19 of the 24 that did (RPBE in 4, and rev-vdW-DF2 in 2 if every adsorbate crowds every other), and wrongly in 3 of the 11 that didn't. It was off by 78 K (16%; +58 K) in 18 lowest reported temperatures of growth, against 47 K for guessing, and by 267 K (50%; +255 K) in 8 of decomposition, or 126 K (24%; +37 K) with graphite, against 86 K. Temperatures outside 50 to 650 °C count as those ends, and without graphite 9 of the 15 precursors didn't decompose below 650 °C. Most of the processes that grew the metal burn the ligands of Ru, Rh or Ir, and none confirms the model's growth from a chloride, or of a silicide or an aluminide. The model also missed our pass mark on published processes for Co, Cu, Ni, Pt, W and four nitrides, with no silicide or aluminide among them. They were listed beforehand, but the model was then changed after runs on closely related cycles, and a few weren't calculated. In rev-vdW-DF2 it grew the metal in 13 of 15 that did (7 if every adsorbate crowds every other, and 4 in RPBE), though two of those were only a Cu precursor's own decomposition. The count stayed at 13 until more of nitrogen's steps were added, which made it 14, but that came after these results had been seen, so the gain is no test. It grew the metal in just 2 of 12 more that had been set aside as poorer tests. It grew a conducting nitride in 2 of 10 that did, and only from 450 °C. Of 28 that gave an oxide, another nitride or nothing, it wrongly grew the conductor in 11 (4 with that crowding), and nothing in 14. With O₂ or O₃ as the only co-reactant, all 12 processes of Co, Cu, Ni and W really gave oxides, but it gave the metal in 7. It was off by a mean 122 K (23% of the absolute temperature; +89 K with its sign) in 11 lowest reported temperatures of growth, most of all on the nitrides, against 79 K for guessing their median. In 11 temperatures of decomposition, many only bounds and none on Cu or Ni, it was off by 264 K (51%; +264 K), or 135 K (26%; +84 K) with graphite, against 66 K. Those figures count as 650 °C the 2 that didn't grow below that, and the 7 that didn't decompose (1 with graphite)."], "members": [{"member": "Mo₃Si(110)", "note": "Perhaps lower in rev-vdW-DF2, r²SCAN+rVV10 and optB88-vdW. Any metal from the precursor by itself grows at this compound face's rates, though it would soon cover the face, so such growth may be false. The precursor's carbon has no sink in the model's main runs, so any that stays shuts the face, and limits the growth by assumption. A lack of deposition by the precursor alone, or a window's upper end, is therefore no sign that it's stable. In the other limit, if its carbon can also become graphite with no barrier, which may be too easy, the precursor alone first goes on depositing at 500 °C in rev-vdW-DF2. Only bare C atoms and chains become graphite, so any other fragments can jam the face, and delay that by over 100 K.", "rev-vdW-DF2": 323.0, "r²SCAN+rVV10": 323.0, "optB88-vdW": 323.0, "RPBE": 923.0}, {"member": "Mo₅Si₃(110)", "note": "Perhaps lower in rev-vdW-DF2, r²SCAN+rVV10 and optB88-vdW. The precursor's carbon has no sink in the model's main runs, so any that stays shuts the face, and limits the growth by assumption. A lack of deposition by the precursor alone, or a window's upper end, is therefore no sign that it's stable. In the other limit, if its carbon can also become graphite with no barrier, which may be too easy, the precursor alone first goes on depositing at 625 °C in rev-vdW-DF2. Only bare C atoms and chains become graphite, so any other fragments can jam the face, and delay that by over 100 K.", "rev-vdW-DF2": 323.0, "r²SCAN+rVV10": 323.0, "optB88-vdW": 323.0, "RPBE": 773.0}, {"member": "hexagonal MoSi₂(10-11)", "note": "None up to 923 K in RPBE. Perhaps lower in rev-vdW-DF2, r²SCAN+rVV10 and optB88-vdW. With shared crowding, 448 K. Any metal from the precursor by itself grows at this compound face's rates, though it would soon cover the face, so such growth may be false. The precursor's carbon has no sink in the model's main runs, so any that stays shuts the face, and limits the growth by assumption. A lack of deposition by the precursor alone, or a window's upper end, is therefore no sign that it's stable. In the other limit, if its carbon can also become graphite with no barrier, which may be too easy, the precursor alone first goes on depositing at 450 °C in rev-vdW-DF2. Only bare C atoms and chains become graphite, so any other fragments can jam the face, and delay that by over 100 K. Near or below the simulated amounts of Mo(Cp)*, DFT's layers rebuild the face or react, so their saturation is unsure, and a real face may go on reacting.", "rev-vdW-DF2": 323.0, "r²SCAN+rVV10": 323.0, "optB88-vdW": 323.0}, {"member": "tetragonal MoSi₂(110)", "note": "Perhaps lower in rev-vdW-DF2, r²SCAN+rVV10, optB88-vdW and RPBE. As the precursor lands, a ligand already lets go of much of its hold on the metal, so its binding includes that, and its first barriers aren't those of the whole molecule. Whether a search finds such a form is partly chance, and can make similar precursors' binding differ by over 2 eV. The precursor's carbon has no sink in the model's main runs, so any that stays shuts the face, and limits the growth by assumption. A lack of deposition by the precursor alone, or a window's upper end, is therefore no sign that it's stable. In the other limit, if its carbon can also become graphite with no barrier, which may be too easy, the precursor alone first goes on depositing at 575 °C in rev-vdW-DF2. Only bare C atoms and chains become graphite, so any other fragments can jam the face, and delay that by over 100 K.", "rev-vdW-DF2": 323.0, "r²SCAN+rVV10": 323.0, "optB88-vdW": 323.0, "RPBE": 323.0}, {"member": "tetragonal MoSi₂(112)", "note": "None up to 923 K in RPBE. Perhaps lower in rev-vdW-DF2, r²SCAN+rVV10 and optB88-vdW. With shared crowding, 673 K. Any metal from the precursor by itself grows at this compound face's rates, though it would soon cover the face, so such growth may be false. The precursor's carbon has no sink in the model's main runs, so any that stays shuts the face, and limits the growth by assumption. A lack of deposition by the precursor alone, or a window's upper end, is therefore no sign that it's stable. In the other limit, if its carbon can also become graphite with no barrier, which may be too easy, the precursor alone still stops up to 650 °C in rev-vdW-DF2. Other residues, or fragments that don't reach bare C, can still shut the face, so that is no sign of stability either.", "rev-vdW-DF2": 323.0, "r²SCAN+rVV10": 323.0, "optB88-vdW": 323.0}], "agreement": {"margin": 25.0, "all methods but RPBE": {"on_each_member's_sign": {"agree": 5, "disagree": 0}, "on_each_pair's_order": {"agree": 0, "disagree": 0, "too_close_to_tell": 10}}, "all methods": {"on_each_member's_sign": {"agree": 5, "disagree": 0}, "on_each_pair's_order": {"agree": 0, "disagree": 0, "too_close_to_tell": 10}}, "r²SCAN+rVV10 against rev-vdW-DF2": {"on_each_member's_sign": {"agree": 5, "disagree": 0}, "on_each_pair's_order": {"agree": 0, "disagree": 0, "too_close_to_tell": 10}, "mean_difference": 0.0, "mean_absolute_difference_as_percent_of_the_mean_size": 0.0, "mean_absolute_difference_in_changes_between_members_as_percent_of_their_mean_size": null}, "optB88-vdW against rev-vdW-DF2": {"on_each_member's_sign": {"agree": 5, "disagree": 0}, "on_each_pair's_order": {"agree": 0, "disagree": 0, "too_close_to_tell": 10}, "mean_difference": 0.0, "mean_absolute_difference_as_percent_of_the_mean_size": 0.0, "mean_absolute_difference_in_changes_between_members_as_percent_of_their_mean_size": null}, "RPBE against rev-vdW-DF2": {"on_each_member's_sign": {"agree": 3, "disagree": 0}, "on_each_pair's_order": {"agree": 0, "disagree": 0, "too_close_to_tell": 3}, "mean_difference": 350.0, "mean_absolute_difference_as_percent_of_the_mean_size": 108.4, "mean_absolute_difference_in_changes_between_members_as_percent_of_their_mean_size": null}}}, {"quantity": "the lowest temperature at which the precursor by itself goes on depositing if its carbon can also become graphite with no barrier, in K", "methods_and_checks": ["Our own mean-field simulations of thermal ALD on one face of the film, every 25 °C from 50 to 650 °C, with rate constants from plane-wave DFT: rev-vdW-DF2's structures and vibrations, and each functional's single points. Doses are 10 Pa of the precursor for 2 s and 100 Pa of each co-reactant for 10 s. optB88-vdW is close kin to rev-vdW-DF2, and RPBE has no dispersion, which can give a molecule a false barrier to landing. The model has only the film's own surface and buries free carbon only where a quantity says so, so it can miss the decomposition that ends a real window. It assumes that by-products never return, so that an uphill cycle can run, that a dose of Si or B limits itself, and that just one layer of a compound film can react in a cycle, and mixes freely. It also assumes that H and a co-reactant's own species don't crowd the precursor's, though in DFT's layers they do. Many windows rest on that, so a note gives rev-vdW-DF2's value with shared crowding where it differs. Each cycle has its own list of steps, whose choice can change a carbon-bearing precursor's growth hundreds of times, and decide whether there is any. A full layer can jam, since a step's products need their whole size in it, which can give a false lack of growth. Growth can be very sensitive to those sizes: making one residue 7% smaller cut one cycle's a hundredfold, and giving fragments that differ only in H their own sizes, in place of one, moved some onsets by over 200 K, in several functionals alike. Growth counts as the film's where it's near its composition, the precursor doesn't go on depositing with its residues, and no one foreign solid stays favoured, with over one atom a nm² of its foreign elements on the face, through all the doses (in unlimited growth, the precursor's) of the last cycle, or of most of the last ones where they swing. One usually is after some dose, so a real film may be impure. Growth doesn't count as self-limited where a longer dose of the precursor, or of a co-reactant with Al or Zn, was found to raise the deposit steeply, to several layers. All four functionals put every checked deposition from a halide, a carbonyl or RuO4 too far uphill, by about half of its enthalpy's mean size, so a lack of growth, or etching, may be false even where they agree. This model missed our pass mark against published processes (70% of each outcome right, and temperatures within 50 K, better than guessing their median and 75% in order). So did an earlier version, whose cases guided its changes. It ran at its own doses, on flat faces, and is fitted to no case, but wasn't built blind to any. Growth counted, self-limited or not, at any temperature that the paper tried, unless one foreign solid stayed favoured. The figures are rev-vdW-DF2's. Its new cases are too few for a pass. Of 6 processes that grew the metal, it grew it in 3, but all of those are just old cases with one more dose. In 6 that grew an oxide or a nitride, it grew no metal, but nothing else either. For 7 precursors, its temperatures of decomposition were a mean 219 K from the published ones (42% of the absolute temperature; +162 K with its sign), or 120 K (23%; +40 K) if their carbon can become graphite, against 85 K for guessing their median. Many of the published ones are only upper bounds, and one is disputed. On the old cases, which are no test of the changes, it grew the metal in 19 of the 24 that did (RPBE in 4, and rev-vdW-DF2 in 2 if every adsorbate crowds every other), and wrongly in 3 of the 11 that didn't. It was off by 78 K (16%; +58 K) in 18 lowest reported temperatures of growth, against 47 K for guessing, and by 267 K (50%; +255 K) in 8 of decomposition, or 126 K (24%; +37 K) with graphite, against 86 K. Temperatures outside 50 to 650 °C count as those ends, and without graphite 9 of the 15 precursors didn't decompose below 650 °C. Most of the processes that grew the metal burn the ligands of Ru, Rh or Ir, and none confirms the model's growth from a chloride, or of a silicide or an aluminide. The model also missed our pass mark on published processes for Co, Cu, Ni, Pt, W and four nitrides, with no silicide or aluminide among them. They were listed beforehand, but the model was then changed after runs on closely related cycles, and a few weren't calculated. In rev-vdW-DF2 it grew the metal in 13 of 15 that did (7 if every adsorbate crowds every other, and 4 in RPBE), though two of those were only a Cu precursor's own decomposition. The count stayed at 13 until more of nitrogen's steps were added, which made it 14, but that came after these results had been seen, so the gain is no test. It grew the metal in just 2 of 12 more that had been set aside as poorer tests. It grew a conducting nitride in 2 of 10 that did, and only from 450 °C. Of 28 that gave an oxide, another nitride or nothing, it wrongly grew the conductor in 11 (4 with that crowding), and nothing in 14. With O₂ or O₃ as the only co-reactant, all 12 processes of Co, Cu, Ni and W really gave oxides, but it gave the metal in 7. It was off by a mean 122 K (23% of the absolute temperature; +89 K with its sign) in 11 lowest reported temperatures of growth, most of all on the nitrides, against 79 K for guessing their median. In 11 temperatures of decomposition, many only bounds and none on Cu or Ni, it was off by 264 K (51%; +264 K), or 135 K (26%; +84 K) with graphite, against 66 K. Those figures count as 650 °C the 2 that didn't grow below that, and the 7 that didn't decompose (1 with graphite)."], "members": [{"member": "Mo₃Si(110)", "note": "Any metal from the precursor by itself grows at this compound face's rates, though it would soon cover the face, so such growth may be false. The precursor's carbon has no sink in the model's main runs, so any that stays shuts the face, and limits the growth by assumption. A lack of deposition by the precursor alone, or a window's upper end, is therefore no sign that it's stable. In the other limit, if its carbon can also become graphite with no barrier, which may be too easy, the precursor alone first goes on depositing at 500 °C in rev-vdW-DF2. Only bare C atoms and chains become graphite, so any other fragments can jam the face, and delay that by over 100 K.", "rev-vdW-DF2": 773.0, "r²SCAN+rVV10": 848.0, "optB88-vdW": 748.0, "RPBE": 923.0}, {"member": "Mo₅Si₃(110)", "note": "No temperature can be given in r²SCAN+rVV10 and RPBE. The precursor's carbon has no sink in the model's main runs, so any that stays shuts the face, and limits the growth by assumption. A lack of deposition by the precursor alone, or a window's upper end, is therefore no sign that it's stable. In the other limit, if its carbon can also become graphite with no barrier, which may be too easy, the precursor alone first goes on depositing at 625 °C in rev-vdW-DF2. Only bare C atoms and chains become graphite, so any other fragments can jam the face, and delay that by over 100 K.", "rev-vdW-DF2": 898.0, "optB88-vdW": 848.0}, {"member": "hexagonal MoSi₂(10-11)", "note": "No temperature can be given in RPBE. Any metal from the precursor by itself grows at this compound face's rates, though it would soon cover the face, so such growth may be false. The precursor's carbon has no sink in the model's main runs, so any that stays shuts the face, and limits the growth by assumption. A lack of deposition by the precursor alone, or a window's upper end, is therefore no sign that it's stable. In the other limit, if its carbon can also become graphite with no barrier, which may be too easy, the precursor alone first goes on depositing at 450 °C in rev-vdW-DF2. Only bare C atoms and chains become graphite, so any other fragments can jam the face, and delay that by over 100 K. Near or below the simulated amounts of Mo(Cp)*, DFT's layers rebuild the face or react, so their saturation is unsure, and a real face may go on reacting.", "rev-vdW-DF2": 723.0, "optB88-vdW": 698.0}, {"member": "tetragonal MoSi₂(110)", "note": "No temperature can be given in r²SCAN+rVV10. As the precursor lands, a ligand already lets go of much of its hold on the metal, so its binding includes that, and its first barriers aren't those of the whole molecule. Whether a search finds such a form is partly chance, and can make similar precursors' binding differ by over 2 eV. The precursor's carbon has no sink in the model's main runs, so any that stays shuts the face, and limits the growth by assumption. A lack of deposition by the precursor alone, or a window's upper end, is therefore no sign that it's stable. In the other limit, if its carbon can also become graphite with no barrier, which may be too easy, the precursor alone first goes on depositing at 575 °C in rev-vdW-DF2. Only bare C atoms and chains become graphite, so any other fragments can jam the face, and delay that by over 100 K.", "rev-vdW-DF2": 848.0, "optB88-vdW": 873.0}, {"member": "tetragonal MoSi₂(112)", "note": "No temperature can be given in rev-vdW-DF2, r²SCAN+rVV10, optB88-vdW and RPBE. Any metal from the precursor by itself grows at this compound face's rates, though it would soon cover the face, so such growth may be false. The precursor's carbon has no sink in the model's main runs, so any that stays shuts the face, and limits the growth by assumption. A lack of deposition by the precursor alone, or a window's upper end, is therefore no sign that it's stable. In the other limit, if its carbon can also become graphite with no barrier, which may be too easy, the precursor alone still stops up to 650 °C in rev-vdW-DF2. Other residues, or fragments that don't reach bare C, can still shut the face, so that is no sign of stability either."}]}, {"quantity": "the width of the film's window of self-limited growth up to 400 °C, in K (25 for each temperature in it)", "methods_and_checks": ["Our own mean-field simulations of thermal ALD on one face of the film, every 25 °C from 50 to 650 °C, with rate constants from plane-wave DFT: rev-vdW-DF2's structures and vibrations, and each functional's single points. Doses are 10 Pa of the precursor for 2 s and 100 Pa of each co-reactant for 10 s. optB88-vdW is close kin to rev-vdW-DF2, and RPBE has no dispersion, which can give a molecule a false barrier to landing. The model has only the film's own surface and buries free carbon only where a quantity says so, so it can miss the decomposition that ends a real window. It assumes that by-products never return, so that an uphill cycle can run, that a dose of Si or B limits itself, and that just one layer of a compound film can react in a cycle, and mixes freely. It also assumes that H and a co-reactant's own species don't crowd the precursor's, though in DFT's layers they do. Many windows rest on that, so a note gives rev-vdW-DF2's value with shared crowding where it differs. Each cycle has its own list of steps, whose choice can change a carbon-bearing precursor's growth hundreds of times, and decide whether there is any. A full layer can jam, since a step's products need their whole size in it, which can give a false lack of growth. Growth can be very sensitive to those sizes: making one residue 7% smaller cut one cycle's a hundredfold, and giving fragments that differ only in H their own sizes, in place of one, moved some onsets by over 200 K, in several functionals alike. Growth counts as the film's where it's near its composition, the precursor doesn't go on depositing with its residues, and no one foreign solid stays favoured, with over one atom a nm² of its foreign elements on the face, through all the doses (in unlimited growth, the precursor's) of the last cycle, or of most of the last ones where they swing. One usually is after some dose, so a real film may be impure. Growth doesn't count as self-limited where a longer dose of the precursor, or of a co-reactant with Al or Zn, was found to raise the deposit steeply, to several layers. All four functionals put every checked deposition from a halide, a carbonyl or RuO4 too far uphill, by about half of its enthalpy's mean size, so a lack of growth, or etching, may be false even where they agree. This model missed our pass mark against published processes (70% of each outcome right, and temperatures within 50 K, better than guessing their median and 75% in order). So did an earlier version, whose cases guided its changes. It ran at its own doses, on flat faces, and is fitted to no case, but wasn't built blind to any. Growth counted, self-limited or not, at any temperature that the paper tried, unless one foreign solid stayed favoured. The figures are rev-vdW-DF2's. Its new cases are too few for a pass. Of 6 processes that grew the metal, it grew it in 3, but all of those are just old cases with one more dose. In 6 that grew an oxide or a nitride, it grew no metal, but nothing else either. For 7 precursors, its temperatures of decomposition were a mean 219 K from the published ones (42% of the absolute temperature; +162 K with its sign), or 120 K (23%; +40 K) if their carbon can become graphite, against 85 K for guessing their median. Many of the published ones are only upper bounds, and one is disputed. On the old cases, which are no test of the changes, it grew the metal in 19 of the 24 that did (RPBE in 4, and rev-vdW-DF2 in 2 if every adsorbate crowds every other), and wrongly in 3 of the 11 that didn't. It was off by 78 K (16%; +58 K) in 18 lowest reported temperatures of growth, against 47 K for guessing, and by 267 K (50%; +255 K) in 8 of decomposition, or 126 K (24%; +37 K) with graphite, against 86 K. Temperatures outside 50 to 650 °C count as those ends, and without graphite 9 of the 15 precursors didn't decompose below 650 °C. Most of the processes that grew the metal burn the ligands of Ru, Rh or Ir, and none confirms the model's growth from a chloride, or of a silicide or an aluminide. The model also missed our pass mark on published processes for Co, Cu, Ni, Pt, W and four nitrides, with no silicide or aluminide among them. They were listed beforehand, but the model was then changed after runs on closely related cycles, and a few weren't calculated. In rev-vdW-DF2 it grew the metal in 13 of 15 that did (7 if every adsorbate crowds every other, and 4 in RPBE), though two of those were only a Cu precursor's own decomposition. The count stayed at 13 until more of nitrogen's steps were added, which made it 14, but that came after these results had been seen, so the gain is no test. It grew the metal in just 2 of 12 more that had been set aside as poorer tests. It grew a conducting nitride in 2 of 10 that did, and only from 450 °C. Of 28 that gave an oxide, another nitride or nothing, it wrongly grew the conductor in 11 (4 with that crowding), and nothing in 14. With O₂ or O₃ as the only co-reactant, all 12 processes of Co, Cu, Ni and W really gave oxides, but it gave the metal in 7. It was off by a mean 122 K (23% of the absolute temperature; +89 K with its sign) in 11 lowest reported temperatures of growth, most of all on the nitrides, against 79 K for guessing their median. In 11 temperatures of decomposition, many only bounds and none on Cu or Ni, it was off by 264 K (51%; +264 K), or 135 K (26%; +84 K) with graphite, against 66 K. Those figures count as 650 °C the 2 that didn't grow below that, and the 7 that didn't decompose (1 with graphite)."], "members": [{"member": "Mo₃Si(110)", "note": "Any metal from the precursor by itself grows at this compound face's rates, though it would soon cover the face, so such growth may be false. The precursor's carbon has no sink in the model's main runs, so any that stays shuts the face, and limits the growth by assumption. A lack of deposition by the precursor alone, or a window's upper end, is therefore no sign that it's stable. In the other limit, if its carbon can also become graphite with no barrier, which may be too easy, the precursor alone first goes on depositing at 500 °C in rev-vdW-DF2. Only bare C atoms and chains become graphite, so any other fragments can jam the face, and delay that by over 100 K.", "rev-vdW-DF2": 0.0, "r²SCAN+rVV10": 0.0, "optB88-vdW": 0.0, "RPBE": 0.0}, {"member": "Mo₅Si₃(110)", "note": "The precursor's carbon has no sink in the model's main runs, so any that stays shuts the face, and limits the growth by assumption. A lack of deposition by the precursor alone, or a window's upper end, is therefore no sign that it's stable. In the other limit, if its carbon can also become graphite with no barrier, which may be too easy, the precursor alone first goes on depositing at 625 °C in rev-vdW-DF2. Only bare C atoms and chains become graphite, so any other fragments can jam the face, and delay that by over 100 K.", "rev-vdW-DF2": 0.0, "r²SCAN+rVV10": 0.0, "optB88-vdW": 0.0, "RPBE": 0.0}, {"member": "hexagonal MoSi₂(10-11)", "note": "Any metal from the precursor by itself grows at this compound face's rates, though it would soon cover the face, so such growth may be false. The precursor's carbon has no sink in the model's main runs, so any that stays shuts the face, and limits the growth by assumption. A lack of deposition by the precursor alone, or a window's upper end, is therefore no sign that it's stable. In the other limit, if its carbon can also become graphite with no barrier, which may be too easy, the precursor alone first goes on depositing at 450 °C in rev-vdW-DF2. Only bare C atoms and chains become graphite, so any other fragments can jam the face, and delay that by over 100 K. Near or below the simulated amounts of Mo(Cp)*, DFT's layers rebuild the face or react, so their saturation is unsure, and a real face may go on reacting.", "rev-vdW-DF2": 0.0, "r²SCAN+rVV10": 0.0, "optB88-vdW": 0.0, "RPBE": 0.0}, {"member": "tetragonal MoSi₂(110)", "note": "As the precursor lands, a ligand already lets go of much of its hold on the metal, so its binding includes that, and its first barriers aren't those of the whole molecule. Whether a search finds such a form is partly chance, and can make similar precursors' binding differ by over 2 eV. The precursor's carbon has no sink in the model's main runs, so any that stays shuts the face, and limits the growth by assumption. A lack of deposition by the precursor alone, or a window's upper end, is therefore no sign that it's stable. In the other limit, if its carbon can also become graphite with no barrier, which may be too easy, the precursor alone first goes on depositing at 575 °C in rev-vdW-DF2. Only bare C atoms and chains become graphite, so any other fragments can jam the face, and delay that by over 100 K.", "rev-vdW-DF2": 0.0, "r²SCAN+rVV10": 0.0, "optB88-vdW": 0.0, "RPBE": 0.0}, {"member": "tetragonal MoSi₂(112)", "note": "Any metal from the precursor by itself grows at this compound face's rates, though it would soon cover the face, so such growth may be false. The precursor's carbon has no sink in the model's main runs, so any that stays shuts the face, and limits the growth by assumption. A lack of deposition by the precursor alone, or a window's upper end, is therefore no sign that it's stable. In the other limit, if its carbon can also become graphite with no barrier, which may be too easy, the precursor alone still stops up to 650 °C in rev-vdW-DF2. Other residues, or fragments that don't reach bare C, can still shut the face, so that is no sign of stability either. Near or below the simulated amounts of Si*, DFT's layers rebuild the face or react, so their saturation is unsure, and a real face may go on reacting.", "rev-vdW-DF2": 0.0, "r²SCAN+rVV10": 0.0, "optB88-vdW": 0.0, "RPBE": 0.0}], "agreement": {"margin": 25.0, "all methods but RPBE": {"on_each_member's_sign": {"agree": 0, "disagree": 0, "too_close_to_tell": 5}, "on_each_pair's_order": {"agree": 0, "disagree": 0, "too_close_to_tell": 10}}, "all methods": {"on_each_member's_sign": {"agree": 0, "disagree": 0, "too_close_to_tell": 5}, "on_each_pair's_order": {"agree": 0, "disagree": 0, "too_close_to_tell": 10}}, "r²SCAN+rVV10 against rev-vdW-DF2": {"on_each_member's_sign": {"agree": 0, "disagree": 0, "too_close_to_tell": 5}, "on_each_pair's_order": {"agree": 0, "disagree": 0, "too_close_to_tell": 10}, "mean_difference": 0.0, "mean_absolute_difference_as_percent_of_the_mean_size": null, "mean_absolute_difference_in_changes_between_members_as_percent_of_their_mean_size": null}, "optB88-vdW against rev-vdW-DF2": {"on_each_member's_sign": {"agree": 0, "disagree": 0, "too_close_to_tell": 5}, "on_each_pair's_order": {"agree": 0, "disagree": 0, "too_close_to_tell": 10}, "mean_difference": 0.0, "mean_absolute_difference_as_percent_of_the_mean_size": null, "mean_absolute_difference_in_changes_between_members_as_percent_of_their_mean_size": null}, "RPBE against rev-vdW-DF2": {"on_each_member's_sign": {"agree": 0, "disagree": 0, "too_close_to_tell": 5}, "on_each_pair's_order": {"agree": 0, "disagree": 0, "too_close_to_tell": 10}, "mean_difference": 0.0, "mean_absolute_difference_as_percent_of_the_mean_size": null, "mean_absolute_difference_in_changes_between_members_as_percent_of_their_mean_size": null}}}]}